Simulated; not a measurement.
{"subject": "Diffusion of Al along the Σ17 (530)[001] symmetric tilt boundary of Mo (bcc)", "series": ["Solutes and the host's own atoms diffusing along the Σ17 (530)[001] symmetric tilt boundary of Mo (bcc), in which the moving element changes", "Diffusion of Al along grain boundaries of Mo (bcc), in which the boundary changes", "Diffusion of Al along the Σ17 (530)[001] symmetric tilt boundary of metals, in which the host changes"], "method": "Plane-wave PAW r²SCAN, at a cutoff of 450 eV, with no spin–orbit coupling, zero-point energy, tunnelling or entropy. The periodic cell has 144 sites and one defect, 9.5 Å from its images. Its size is fixed, as are the atoms at its second boundary, 13.2 Å away. The perfect crystal's cell has 128 sites, and meshes that are about as dense. A learned potential proposed the defect's forms and the hops between them, some of several atoms at once, within about 4.5 Å of the boundary. An optimiser of ours then relaxed on r²SCAN's forces the forms that might be lowest, and the forms and saddles of the lowest routes, aiming at 0.03 eV/Å, on 4 k-points and with a Gaussian smearing of 0.25 eV. Those runs had no spin. It passed by those of the host's hops that the potential, corrected by the case's DFT results, put about 0.3 eV or more under their route's top. Hops in which atoms pass from site to site in a ring round the cell were left out. Each relaxed hop was traced from end to end, in steps that move no atom by more than about 1 Å, so a short one may have no points but its ends and its top. No frequencies were calculated. Each energy is a single point on 25 k-points, with a search for lower electronic states, extrapolated from a smearing of 0.15 eV. There the program solves a few k-points and interpolates to the rest, and the search's trials take a coarser mesh. The other methods are such single points on r²SCAN's deciding structures, on 25 k-points, scaled to their own volume of Mo: PBEsol (300 eV, lengths × 0.9932) and RPBE (300 eV, lengths × 1.008). Lengths, charges and moments are r²SCAN's. A route is a chain of hops that carries Al on without end, at least partly along the named direction, and its migration barrier is its highest point over that defect's lowest form. A guest and its vacancy or extra atom travel together, within about half the cell's width, so routes on which they part are left out. Each activation energy counts from the lowest state in its own cell, so where the boundary binds the mover it can have a higher one than the crystal and still carry more. An activation energy adds the cost of forming that defect from the lowest state of Al in the same cell, with the host's atoms taken from or given to the perfect crystal.", "known_errors": "In random cases without a gap, a second search, twice as hard and on another potential, changed the easiest direction's value by 0.03 eV on average (2% of the mean value), and by over 0.1 eV in 4 of 32, and the other direction's by 0.02 eV on average (1% of the mean value), and by over 0.1 eV in 3 of 32. In tests, mostly of metals' grain boundaries, a new search in a cell of about twice the area changed the easiest direction's value by 0.15 eV on average (8% of the mean value), and by over 0.1 eV in 7 of 12, and the other direction's by 0.13 eV on average (6% of the mean value), and by over 0.1 eV in 3 of 11. One ordered boundary or interface at 0 K isn't a real one, which is more disordered and has many routes.", "lab_check": "This sort missed its lab check, of activation energies in metals. Differences between guests in one metal were off by 0.41 eV, or 148% of their measured size. Differences between metals' self-diffusion were off by 0.50 eV, or 54% of their measured size. Most guests' measurements are of the triple product, which includes segregation, and were compared with the route's top over the guest in the perfect crystal. The median of three of our higher-energy boundaries stood for a polycrystal. Each was taken in its easiest direction, though a real polycrystal needs the harder ones too.", "clean_boundary": {"method": "r²SCAN", "crystal": "bcc", "sigma": 17, "disorientation_deg": 28.07, "energy_J_m2": 2.053, "excess_volume_A": 0.22, "work_of_separation_J_m2": 4.55, "roomiest_hole_radius_A": 2.0, "roomiest_hole_radius_in_the_bulk_A": 1.76, "repeat_in_coincidence_cells": 1, "found_by": "A search of 2,924 trials on interatomic potentials, ranked by the learned PET-MAD, varied the grains' slide, the boundary's number of atoms and its repeat, at the crystal's composition. r²SCAN relaxed the lowest candidates, and this is the lowest of those that ended soundly, or the simplest that ties with it."}, "doubts": ["Some of these results are doubtful; see the notes after them."], "in_the_perfect_crystal": [{"defect": "Al on a site", "searched": {"PET-MAD": {"starts": 5, "forms": 1}, "r²SCAN": {"forms": 1}}, "forms": [{"form": "A", "Al": {"neighbours_A": {"Mo": [2.76, 2.76, 2.76, 2.76, 2.76, 2.76, 2.76, 2.76, 3.11, 3.11, 3.11, 3.11, 3.11, 3.11]}, "next_atom_beyond_those_A": 4.46, "Voronoi_volume_A3": 15.9, "from_the_nearest_Mo_site_A": 0.0, "Bader_charge_e": 1.03}, "over_the_lowest_form_eV": {"r²SCAN": 0.0}}], "lowest_form_over_the_lowest_state_of_Al_here_eV": {"r²SCAN": 0.0, "PBEsol": 0.0, "RPBE": 0.0}}, {"defect": "Al in place of Mo, with one Mo vacancy", "searched": {"PET-MAD": {"starts": 25, "forms": 7, "paths": 24}, "r²SCAN": {"forms": 8, "paths": 5, "further_tops_looked_at": 4}}, "forms": [{"form": "A", "Al": {"neighbours_A": {"Mo": [2.73, 2.73, 2.73, 2.78, 2.78, 2.78, 2.86, 3.03, 3.03, 3.03, 3.18, 3.18, 3.18]}, "next_atom_beyond_those_A": 4.33, "Voronoi_volume_A3": 17.6, "from_the_nearest_Mo_site_A": 0.13, "Bader_charge_e": 0.94}, "emptiest_Mo_site_before_it_was_emptied": {"neighbours_A": {"Mo": [2.73, 2.73, 2.73, 2.73, 2.73, 2.73, 2.73, 2.73, 3.15, 3.15, 3.15, 3.15, 3.15, 3.15]}, "next_atom_beyond_those_A": 4.46, "Voronoi_volume_A3": 15.6}, "nearest_atom_to_that_site_now_A": 2.6, "Al_to_that_A": 2.6, "over_the_lowest_form_eV": {"r²SCAN": 0.0}}, {"form": "B", "Al": {"neighbours_A": {"Mo": [2.76, 2.76, 2.76, 2.76, 2.76, 2.76, 2.76, 2.77, 3.11, 3.11, 3.11, 3.11, 3.11, 3.11]}, "next_atom_beyond_those_A": 4.46, "Voronoi_volume_A3": 15.9, "from_the_nearest_Mo_site_A": 0.01, "Bader_charge_e": 1.02}, "emptiest_Mo_site_before_it_was_emptied": {"neighbours_A": {"Mo": [2.73, 2.73, 2.73, 2.73, 2.73, 2.73, 2.73, 2.73, 3.15, 3.15, 3.15, 3.15, 3.15, 3.15]}, "next_atom_beyond_those_A": 4.46, "Voronoi_volume_A3": 15.6}, "nearest_atom_to_that_site_now_A": 2.7, "Al_to_that_A": 5.22, "over_the_lowest_form_eV": {"r²SCAN": 0.08}}, {"form": "C", "Al": {"neighbours_A": {"Mo": [2.75, 2.76, 2.76, 2.76, 2.76, 2.76, 2.76, 2.76, 3.1, 3.1, 3.1, 3.1, 3.11]}, "next_atom_beyond_those_A": 4.44, "Voronoi_volume_A3": 16.2, "from_the_nearest_Mo_site_A": 0.0, "Bader_charge_e": 0.92}, "emptiest_Mo_site_before_it_was_emptied": {"neighbours_A": {"Mo": [2.73, 2.73, 2.73, 2.73, 2.73, 2.73, 2.73, 2.73, 3.15, 3.15, 3.15, 3.15, 3.15, 3.15]}, "next_atom_beyond_those_A": 4.46, "Voronoi_volume_A3": 15.6}, "nearest_atom_to_that_site_now_A": 2.71, "Al_to_that_A": 3.15, "over_the_lowest_form_eV": {"r²SCAN": 0.32}}], "lowest_form_over_the_lowest_state_of_Al_here_eV": {"r²SCAN": 2.97, "PBEsol": 2.89, "RPBE": 2.67}, "main_hops": [{"hop": 1, "between_forms": ["A", "A"], "atoms_that_move_A": [["Al", 2.47]], "Al_at_the_top": {"neighbours_A": {"Mo": [2.66, 2.66, 2.66, 2.66, 2.66, 2.66]}, "next_atom_beyond_those_A": 3.39, "Voronoi_volume_A3": 19.4, "Bader_charge_e": 1.1}, "top_over_its_two_ends_eV": {"r²SCAN": [0.77, 0.77]}, "top_over_the_lowest_form_eV": {"r²SCAN": 0.77}}, {"hop": 2, "between_forms": ["A", "C"], "atoms_that_move_A": [["Mo", 2.68]], "Mo_at_the_top": {"neighbours_A": {"Mo": [2.64, 2.65, 2.66, 2.69, 2.69], "Al": [2.7]}, "next_atom_beyond_those_A": 3.28, "Voronoi_volume_A3": 19.2, "Bader_charge_e": -0.08}, "top_over_its_two_ends_eV": {"r²SCAN": [1.48, 1.16]}, "top_over_the_lowest_form_eV": {"r²SCAN": 1.48}}], "lowest_route_in_any_direction": {"hops_in_a_repeat": 5, "repeat_A": 2.74, "highest_hop": 2, "migration_barrier_eV": {"r²SCAN": 1.48, "PBEsol": 1.38, "RPBE": 1.31}}}, {"defect": "Al as an interstitial, or on a site beside an interstitial Mo atom", "not_calculated": "The learned potential put this defect's forms, and any routes that it found, over 1 eV above another's."}], "at_the_boundary": [{"defect": "Al on a site", "searched": {"PET-MAD": {"starts": 24, "forms": 8}, "r²SCAN": {"forms": 6}}, "forms": [{"form": "A", "Al": {"height_A": 2.95, "neighbours_A": {"Mo": [2.7, 2.74, 2.77, 2.81, 2.82, 2.87, 2.87, 2.94, 2.95, 3.03, 3.12, 3.13, 3.21, 3.22]}, "next_atom_beyond_those_A": 4.2, "Voronoi_volume_A3": 16.6, "from_the_nearest_Mo_site_A": 0.1, "Bader_charge_e": 0.93}, "over_the_lowest_form_eV": {"r²SCAN": 0.0}}, {"form": "B", "Al": {"height_A": 0.54, "neighbours_A": {"Mo": [2.5, 2.52, 2.7, 2.71, 2.81, 2.85, 2.86, 2.98, 2.99, 3.09, 3.09, 3.18]}, "next_atom_beyond_those_A": 3.77, "Voronoi_volume_A3": 16.0, "from_the_nearest_Mo_site_A": 0.13, "Bader_charge_e": 1.06}, "over_the_lowest_form_eV": {"r²SCAN": 0.0}}, {"form": "C", "Al": {"height_A": 1.83, "neighbours_A": {"Mo": [2.69, 2.7, 2.76, 2.83, 2.87, 2.88, 2.88, 2.92, 3.08, 3.12, 3.12, 3.18, 3.26, 3.27]}, "next_atom_beyond_those_A": 4.02, "Voronoi_volume_A3": 17.0, "from_the_nearest_Mo_site_A": 0.12, "Bader_charge_e": 0.91}, "over_the_lowest_form_eV": {"r²SCAN": 0.07}}], "lowest_form_over_the_lowest_state_of_Al_here_eV": {"r²SCAN": 0.0, "PBEsol": 0.0, "RPBE": 0.0}}, {"defect": "Al in place of Mo, with one Mo vacancy", "searched": {"PET-MAD": {"starts": 284, "forms": 273, "paths": 965}, "r²SCAN": {"forms": 55, "paths": 23, "further_tops_looked_at": 56}}, "forms": [{"form": "A", "Al": {"height_A": 0.51, "neighbours_A": {"Mo": [2.47, 2.49, 2.65, 2.71, 2.78, 2.8, 2.9, 2.94, 2.94, 3.01, 3.02]}, "next_atom_beyond_those_A": 3.86, "Voronoi_volume_A3": 15.6, "from_the_nearest_Mo_site_A": 0.25, "Bader_charge_e": 1.04}, "emptiest_Mo_site_before_it_was_emptied": {"height_A": 0.52, "neighbours_A": {"Mo": [2.45, 2.52, 2.68, 2.74, 2.75, 2.79, 2.9, 2.99, 3.07, 3.15, 3.15, 3.2]}, "next_atom_beyond_those_A": 3.53, "Voronoi_volume_A3": 15.9}, "nearest_atom_to_that_site_now_A": 2.07, "Al_to_that_A": 3.33, "over_the_lowest_form_eV": {"r²SCAN": 0.0}}, {"form": "B", "Al": {"height_A": 0.54, "neighbours_A": {"Mo": [2.51, 2.53, 2.69, 2.7, 2.8, 2.81, 2.86, 2.91, 3.01, 3.01, 3.09, 3.16]}, "next_atom_beyond_those_A": 3.98, "Voronoi_volume_A3": 15.7, "from_the_nearest_Mo_site_A": 0.18, "Bader_charge_e": 1.07}, "emptiest_Mo_site_before_it_was_emptied": {"height_A": 0.52, "neighbours_A": {"Mo": [2.45, 2.52, 2.68, 2.74, 2.75, 2.79, 2.9, 2.99, 3.07, 3.15, 3.15, 3.2]}, "next_atom_beyond_those_A": 3.53, "Voronoi_volume_A3": 15.9}, "nearest_atom_to_that_site_now_A": 2.0, "Al_to_that_A": 4.62, "over_the_lowest_form_eV": {"r²SCAN": 0.03}}, {"form": "C", "Al": {"height_A": 2.93, "neighbours_A": {"Mo": [2.73, 2.76, 2.77, 2.81, 2.83, 2.83, 2.83, 2.93, 2.94, 3.07, 3.07, 3.17, 3.17, 3.23]}, "next_atom_beyond_those_A": 4.23, "Voronoi_volume_A3": 16.6, "from_the_nearest_Mo_site_A": 0.13, "Bader_charge_e": 0.94}, "emptiest_Mo_site_before_it_was_emptied": {"height_A": 0.52, "neighbours_A": {"Mo": [2.45, 2.52, 2.68, 2.74, 2.75, 2.79, 2.9, 2.99, 3.07, 3.15, 3.15, 3.2]}, "next_atom_beyond_those_A": 3.53, "Voronoi_volume_A3": 15.9}, "nearest_atom_to_that_site_now_A": 2.08, "Al_to_that_A": 4.16, "over_the_lowest_form_eV": {"r²SCAN": 0.07}}, {"form": "D", "Al": {"height_A": 0.66, "neighbours_A": {"Mo": [2.71, 2.73, 2.76, 2.77, 2.83, 3.0, 3.0, 3.05, 3.15, 3.17, 3.19, 3.33]}, "next_atom_beyond_those_A": 3.46, "Voronoi_volume_A3": 18.4, "from_the_nearest_Mo_site_A": 0.12, "Bader_charge_e": 0.78}, "emptiest_Mo_site_before_it_was_emptied": {"height_A": 0.52, "neighbours_A": {"Mo": [2.45, 2.52, 2.68, 2.74, 2.75, 2.79, 2.9, 2.99, 3.07, 3.15, 3.15, 3.2]}, "next_atom_beyond_those_A": 3.53, "Voronoi_volume_A3": 15.9}, "nearest_atom_to_that_site_now_A": 2.05, "Al_to_that_A": 2.66, "over_the_lowest_form_eV": {"r²SCAN": 0.23}}, {"form": "E", "Al": {"height_A": 0.67, "neighbours_A": {"Mo": [2.71, 2.74, 2.76, 2.77, 2.83, 3.0, 3.0, 3.05, 3.15, 3.17, 3.17, 3.34]}, "next_atom_beyond_those_A": 3.45, "Voronoi_volume_A3": 18.4, "from_the_nearest_Mo_site_A": 0.12, "Bader_charge_e": 0.78}, "emptiest_Mo_site_before_it_was_emptied": {"height_A": 0.52, "neighbours_A": {"Mo": [2.45, 2.52, 2.68, 2.74, 2.75, 2.79, 2.9, 2.99, 3.07, 3.15, 3.15, 3.2]}, "next_atom_beyond_those_A": 3.53, "Voronoi_volume_A3": 15.9}, "nearest_atom_to_that_site_now_A": 2.04, "Al_to_that_A": 2.67, "over_the_lowest_form_eV": {"r²SCAN": 0.23}}, {"form": "F", "Al": {"height_A": 0.68, "neighbours_A": {"Mo": [2.74, 2.8, 2.81, 2.93, 2.95, 3.03, 3.04, 3.12, 3.12, 3.13, 3.21, 3.24, 3.43, 3.44]}, "next_atom_beyond_those_A": 3.68, "Voronoi_volume_A3": 19.2, "from_the_nearest_Mo_site_A": 0.21, "Bader_charge_e": 0.73}, "emptiest_Mo_site_before_it_was_emptied": {"height_A": 1.61, "neighbours_A": {"Mo": [2.45, 2.57, 2.65, 2.68, 2.7, 2.71, 2.9, 3.04, 3.06]}, "next_atom_beyond_those_A": 3.15, "Voronoi_volume_A3": 15.4}, "nearest_atom_to_that_site_now_A": 1.97, "Al_to_that_A": 2.48, "over_the_lowest_form_eV": {"r²SCAN": 0.55}}, {"form": "G", "Al": {"height_A": 0.74, "neighbours_A": {"Mo": [2.68, 2.71, 2.78, 2.81, 2.82, 2.84, 2.91, 2.95, 2.99, 3.1, 3.1, 3.14, 3.23, 3.26]}, "next_atom_beyond_those_A": 3.98, "Voronoi_volume_A3": 16.7, "from_the_nearest_Mo_site_A": 0.2, "Bader_charge_e": 0.88}, "emptiest_Mo_site_before_it_was_emptied": {"height_A": 2.58, "neighbours_A": {"Mo": [2.52, 2.64, 2.65, 2.73, 2.73, 2.75, 2.75, 2.85, 3.11, 3.12, 3.15, 3.15, 3.29]}, "next_atom_beyond_those_A": 3.8, "Voronoi_volume_A3": 15.5}, "nearest_atom_to_that_site_now_A": 1.9, "Al_to_that_A": 3.95, "over_the_lowest_form_eV": {"r²SCAN": 0.86}}, {"form": "H", "Al": {"height_A": 0.41, "neighbours_A": {"Mo": [2.68, 2.7, 2.7, 2.72, 2.77, 2.79, 2.99, 3.05, 3.16, 3.19, 3.23, 3.31]}, "next_atom_beyond_those_A": 3.48, "Voronoi_volume_A3": 17.3, "from_the_nearest_Mo_site_A": 0.34, "Bader_charge_e": 0.97}, "emptiest_Mo_site_before_it_was_emptied": {"height_A": 2.58, "neighbours_A": {"Mo": [2.52, 2.64, 2.65, 2.73, 2.73, 2.75, 2.75, 2.85, 3.11, 3.12, 3.15, 3.15, 3.29]}, "next_atom_beyond_those_A": 3.8, "Voronoi_volume_A3": 15.5}, "nearest_atom_to_that_site_now_A": 1.77, "Al_to_that_A": 3.49, "over_the_lowest_form_eV": {"r²SCAN": 0.89}}, {"form": "I", "Al": {"height_A": 1.59, "neighbours_A": {"Mo": [2.53, 2.58, 2.73, 2.78, 2.8, 2.87, 2.92, 2.95, 3.09, 3.09, 3.19]}, "next_atom_beyond_those_A": 3.45, "Voronoi_volume_A3": 18.3, "from_the_nearest_Mo_site_A": 0.25, "Bader_charge_e": 1.07}, "emptiest_Mo_site_before_it_was_emptied": {"height_A": 0.65, "neighbours_A": {"Mo": [2.68, 2.68, 2.74, 2.77, 2.79, 2.87, 3.04, 3.15, 3.15, 3.17, 3.25, 3.28, 3.29]}, "next_atom_beyond_those_A": 3.44, "Voronoi_volume_A3": 17.6}, "nearest_atom_to_that_site_now_A": 2.44, "Al_to_that_A": 2.44, "over_the_lowest_form_eV": {"r²SCAN": 1.5}}, {"form": "J", "Al": {"height_A": 0.66, "neighbours_A": {"Mo": [2.73, 2.79, 2.81, 2.82, 2.82, 2.86, 2.97, 3.02, 3.05, 3.12, 3.2, 3.29, 3.31, 3.37, 3.44]}, "next_atom_beyond_those_A": 4.3, "Voronoi_volume_A3": 17.6, "from_the_nearest_Mo_site_A": 0.15, "Bader_charge_e": 0.78}, "emptiest_Mo_site_before_it_was_emptied": {"height_A": 0.52, "neighbours_A": {"Mo": [2.45, 2.52, 2.68, 2.74, 2.75, 2.79, 2.9, 2.99, 3.07, 3.15, 3.15, 3.2]}, "next_atom_beyond_those_A": 3.53, "Voronoi_volume_A3": 15.9}, "nearest_atom_to_that_site_now_A": 1.46, "Al_to_that_A": 3.53, "host_atoms_well_off_their_sites": 1, "over_the_lowest_form_eV": {"r²SCAN": 1.57}}], "lowest_form_over_the_lowest_state_of_Al_here_eV": {"r²SCAN": 1.23, "PBEsol": 1.34, "RPBE": 1.19}, "main_hops": [{"hop": 1, "between_forms": ["D", "A"], "atoms_that_move_A": [["Mo", 2.89], ["Al", 2.64]], "Al_at_the_top": {"height_A": 0.53, "neighbours_A": {"Mo": [2.49, 2.53, 2.65, 2.79, 2.83, 2.87, 2.9, 3.0, 3.02, 3.09, 3.18]}, "next_atom_beyond_those_A": 3.84, "Voronoi_volume_A3": 17.3, "Bader_charge_e": 1.15}, "top_over_its_two_ends_eV": {"r²SCAN": [1.32, 1.55]}, "top_over_the_lowest_form_eV": {"r²SCAN": 1.55}}, {"hop": 2, "between_forms": ["one that isn't listed", "one that isn't listed"], "atoms_that_move_A": [["Mo", 2.75], ["Al", 2.26]], "Al_at_the_top": {"height_A": 0.56, "neighbours_A": {"Mo": [2.51, 2.52, 2.67, 2.75, 2.86, 2.87, 2.9, 3.0, 3.01, 3.11, 3.14]}, "next_atom_beyond_those_A": 4.0, "Voronoi_volume_A3": 17.2, "Bader_charge_e": 1.15}, "top_over_the_lowest_form_eV": {"r²SCAN": 1.55}}, {"hop": 3, "between_forms": ["I", "F"], "atoms_that_move_A": [["Al", 2.24]], "Al_at_the_top": {"height_A": 1.39, "neighbours_A": {"Mo": [2.57, 2.59, 2.69, 2.75, 2.84, 2.92, 2.97, 3.05]}, "next_atom_beyond_those_A": 3.49, "Voronoi_volume_A3": 19.9, "Bader_charge_e": 1.05}, "top_over_its_two_ends_eV": {"r²SCAN": [0.09, 1.04]}, "top_over_the_lowest_form_eV": {"r²SCAN": 1.59}}, {"hop": 4, "between_forms": ["E", "H"], "atoms_that_move_A": [["Mo", 2.84], ["Mo", 0.85]], "Mo_at_the_top": {"height_A": 1.06, "neighbours_A": {"Mo": [2.53, 2.53, 2.55, 2.61, 2.8, 3.09, 3.1, 3.24], "Al": [2.72]}, "next_atom_beyond_those_A": 3.65, "Voronoi_volume_A3": 17.7}, "top_over_its_two_ends_eV": {"r²SCAN": [1.4, 0.74]}, "top_over_the_lowest_form_eV": {"r²SCAN": 1.63}}, {"hop": 5, "between_forms": ["I", "one that isn't listed"], "atoms_that_move_A": [["Mo", 2.76]], "Mo_at_the_top": {"height_A": 0.53, "neighbours_A": {"Mo": [2.52, 2.55, 2.61, 2.82, 2.87, 2.89, 2.9, 3.1]}, "next_atom_beyond_those_A": 3.2, "Voronoi_volume_A3": 19.1, "Bader_charge_e": -0.01}, "top_over_the_lowest_form_eV": {"r²SCAN": 1.64}}, {"hop": 6, "between_forms": ["one that isn't listed", "one that isn't listed"], "atoms_that_move_A": [["Mo", 2.94]], "Mo_at_the_top": {"height_A": 1.04, "neighbours_A": {"Mo": [2.51, 2.54, 2.57, 2.62, 2.63, 2.79]}, "next_atom_beyond_those_A": 3.16, "Voronoi_volume_A3": 17.9, "Bader_charge_e": -0.04}, "top_over_the_lowest_form_eV": {"r²SCAN": 1.65}}, {"hop": 7, "between_forms": ["G", "J"], "atoms_that_move_A": [["Mo", 1.7]], "Mo_at_the_top": {"height_A": 1.07, "neighbours_A": {"Mo": [2.47, 2.57, 2.58, 2.64, 2.64, 2.77]}, "next_atom_beyond_those_A": 3.16, "Voronoi_volume_A3": 18.0, "Bader_charge_e": -0.06}, "top_over_its_two_ends_eV": {"r²SCAN": [0.79, 0.08]}, "top_over_the_lowest_form_eV": {"r²SCAN": 1.65}}, {"hop": 8, "between_forms": ["one that isn't listed", "one that isn't listed"], "atoms_that_move_A": [["Mo", 2.69]], "Mo_at_the_top": {"height_A": 0.55, "neighbours_A": {"Mo": [2.51, 2.58, 2.6, 2.84, 2.85, 2.86, 2.86, 3.1]}, "next_atom_beyond_those_A": 3.23, "Voronoi_volume_A3": 18.9, "Bader_charge_e": -0.02}, "top_over_the_lowest_form_eV": {"r²SCAN": 1.66}}], "lowest_route_along_[001]": {"hops_in_a_repeat": 10, "repeat_A": {"[001]": 3.15, "[3-50]": 0.0}, "highest_hop": 4, "migration_barrier_eV": {"r²SCAN": 1.63, "PBEsol": 1.4, "RPBE": 1.33}}, "lowest_route_along_[3-50]": {"hops_in_a_repeat": 40, "repeat_A": {"[001]": 1.58, "[3-50]": 9.19}, "highest_hop": 8, "migration_barrier_eV": {"r²SCAN": 1.66, "PBEsol": 1.6, "RPBE": 1.48}}}, {"defect": "Al as an interstitial, or on a site beside an interstitial Mo atom", "searched": {"PET-MAD": {"starts": 205, "forms": 54, "paths": 619}, "r²SCAN": {"forms": 13, "paths": 9, "further_tops_looked_at": 15}}, "forms": [{"form": "A", "Al": {"height_A": 0.35, "neighbours_A": {"Mo": [2.36, 2.39, 2.57, 2.66, 2.66, 2.7, 2.7, 2.71, 2.79, 3.07]}, "next_atom_beyond_those_A": 3.56, "Voronoi_volume_A3": 13.9, "from_the_nearest_Mo_site_A": 1.42, "Bader_charge_e": 1.3}, "host_atoms_well_off_their_sites": 1, "over_the_lowest_form_eV": {"r²SCAN": 0.0}}, {"form": "B", "Al": {"height_A": 0.5, "neighbours_A": {"Mo": [2.35, 2.37, 2.58, 2.6, 2.61, 2.61, 2.69, 2.73, 2.87, 3.01]}, "next_atom_beyond_those_A": 3.8, "Voronoi_volume_A3": 13.5, "from_the_nearest_Mo_site_A": 1.51, "Bader_charge_e": 1.26}, "host_atoms_well_off_their_sites": 1, "over_the_lowest_form_eV": {"r²SCAN": 0.05}}, {"form": "C", "Al": {"height_A": 1.37, "neighbours_A": {"Mo": [2.35, 2.41, 2.53, 2.65, 2.65, 2.69, 2.74, 2.77, 2.78]}, "next_atom_beyond_those_A": 3.21, "Voronoi_volume_A3": 14.1, "from_the_nearest_Mo_site_A": 1.12, "Bader_charge_e": 1.35}, "Mo_atom_farthest_off_a_site": {"height_A": 0.24, "neighbours_A": {"Al": [2.35], "Mo": [2.39, 2.62, 2.62, 2.69, 2.79, 2.88, 2.91, 2.92]}, "next_atom_beyond_those_A": 3.05, "Voronoi_volume_A3": 14.7, "from_the_nearest_Mo_site_A": 1.26}, "Al_to_that_A": 2.35, "host_atoms_well_off_their_sites": 1, "over_the_lowest_form_eV": {"r²SCAN": 0.18}}, {"form": "D", "Al": {"height_A": 0.53, "neighbours_A": {"Mo": [2.59, 2.6, 2.63, 2.68, 2.73, 2.81, 2.82, 2.86, 2.95, 3.06, 3.08, 3.19, 3.3]}, "next_atom_beyond_those_A": 4.16, "Voronoi_volume_A3": 15.4, "from_the_nearest_Mo_site_A": 0.21, "Bader_charge_e": 1.09}, "Mo_atom_farthest_off_a_site": {"height_A": 0.26, "neighbours_A": {"Mo": [2.33, 2.39, 2.58, 2.66, 2.77, 2.78, 2.8, 2.98, 3.02], "Al": [2.73]}, "next_atom_beyond_those_A": 3.41, "Voronoi_volume_A3": 14.5, "from_the_nearest_Mo_site_A": 1.39}, "Al_to_that_A": 2.73, "host_atoms_well_off_their_sites": 2, "over_the_lowest_form_eV": {"r²SCAN": 0.53}}, {"form": "E", "Al": {"height_A": 2.44, "neighbours_A": {"Mo": [2.36, 2.44, 2.57, 2.65, 2.69, 2.72, 2.74, 2.77]}, "next_atom_beyond_those_A": 3.03, "Voronoi_volume_A3": 14.7, "from_the_nearest_Mo_site_A": 0.75, "Bader_charge_e": 1.27}, "Mo_atom_farthest_off_a_site": {"height_A": 0.67, "neighbours_A": {"Mo": [2.36, 2.58, 2.63, 2.73, 2.78, 2.8, 2.82, 2.82, 3.01], "Al": [2.36]}, "next_atom_beyond_those_A": 3.6, "Voronoi_volume_A3": 14.3, "from_the_nearest_Mo_site_A": 1.6}, "Al_to_that_A": 2.36, "host_atoms_well_off_their_sites": 1, "over_the_lowest_form_eV": {"r²SCAN": 0.62}}], "lowest_form_over_the_lowest_state_of_Al_here_eV": {"r²SCAN": 1.08, "PBEsol": 1.14, "RPBE": 1.02}, "main_hops": [{"hop": 1, "between_forms": ["E", "A"], "atoms_that_move_A": [["Al", 2.69], ["Mo", 1.81]], "Al_at_the_top": {"height_A": 1.58, "neighbours_A": {"Mo": [2.42, 2.44, 2.48, 2.56, 2.61, 2.71, 2.81]}, "next_atom_beyond_those_A": 3.3, "Voronoi_volume_A3": 15.7, "Bader_charge_e": 1.36}, "top_over_its_two_ends_eV": {"r²SCAN": [0.8, 1.43]}, "top_over_the_lowest_form_eV": {"r²SCAN": 1.43}}, {"hop": 2, "between_forms": ["one that isn't listed", "one that isn't listed"], "atoms_that_move_A": [["Mo", 2.42], ["Mo", 2.4], ["Mo", 1.48], ["Mo", 0.87]], "Mo_at_the_top": {"height_A": 0.6, "neighbours_A": {"Mo": [2.43, 2.44, 2.55, 2.58, 2.6, 2.81, 2.85], "Al": [2.76]}, "next_atom_beyond_those_A": 3.17, "Voronoi_volume_A3": 15.2, "Bader_charge_e": -0.28}, "top_over_the_lowest_form_eV": {"r²SCAN": 1.8}}, {"hop": 3, "between_forms": ["C", "D"], "atoms_that_move_A": [["Mo", 2.69], ["Al", 2.59], ["Mo", 1.34], ["Mo", 0.83]], "Al_at_the_top": {"height_A": 0.76, "neighbours_A": {"Mo": [2.43, 2.57, 2.6, 2.65, 2.75, 2.83, 2.93, 3.12, 3.13, 3.15, 3.24]}, "next_atom_beyond_those_A": 3.62, "Voronoi_volume_A3": 16.5, "Bader_charge_e": 1.16}, "top_over_its_two_ends_eV": {"r²SCAN": [1.68, 1.32]}, "top_over_the_lowest_form_eV": {"r²SCAN": 1.85}}], "lowest_route_along_[001]": {"hops_in_a_repeat": 6, "repeat_A": {"[001]": 3.15, "[3-50]": 0.0}, "highest_hop": 1, "migration_barrier_eV": {"r²SCAN": 1.43, "PBEsol": 1.32, "RPBE": 1.25}}, "lowest_route_along_[3-50]": {"hops_in_a_repeat": 12, "repeat_A": {"[001]": 1.58, "[3-50]": 9.19}, "highest_hop": 3, "migration_barrier_eV": {"r²SCAN": 1.85, "PBEsol": 1.76, "RPBE": 1.66}}}], "result": {"in the perfect crystal": {"carried_in_r²SCAN_by": "Al in place of Mo, with one Mo vacancy", "activation_energy_eV": {"r²SCAN": 4.45, "PBEsol": 4.27, "RPBE": 3.99}}, "along [001]": {"carried_in_r²SCAN_by": "Al as an interstitial, or on a site beside an interstitial Mo atom", "activation_energy_eV": {"r²SCAN": 2.51, "PBEsol": 2.45, "RPBE": 2.27}}, "along [3-50]": {"carried_in_r²SCAN_by": "Al in place of Mo, with one Mo vacancy", "activation_energy_eV": {"r²SCAN": 2.89, "PBEsol": 2.9, "RPBE": 2.67}}, "segregation_energy_eV_negative_if_bound": {"r²SCAN": -0.15, "PBEsol": -0.11, "RPBE": -0.13}, "easiest_top_over_the_lowest_state_in_the_perfect_crystal_eV": {"r²SCAN": 2.36, "PBEsol": 2.34, "RPBE": 2.14}, "easiest_direction_less_the_perfect_crystal_eV": {"r²SCAN": -1.94, "PBEsol": -1.82, "RPBE": -1.71}, "agreement": "The methods agree on the sign. In r²SCAN, PBEsol and RPBE the activation energy is lower along the boundary. They span 0.23 eV, or 12% of the largest.", "with_the_segregation_energy_counted": {"about": "That difference plus the segregation energy is the change in the activation energy of the flux of Al, while it's dilute and in equilibrium with the perfect crystal. A strongly bound one soon fills its sites, and then gains less.", "easiest_direction_less_the_perfect_crystal_eV": {"r²SCAN": -2.09, "PBEsol": -1.93, "RPBE": -1.85}, "agreement": "The methods agree on the sign. In r²SCAN, PBEsol and RPBE that flux has a lower activation energy along the boundary. They span 0.24 eV, or 11% of the largest."}, "log10_rates": {"about": "The common logarithm of (kT/h) exp(−E/kT), per second, with that activation energy as E. The prefactor is assumed, and entropies and correlation are left out, so it may be off by a few powers of ten.", "at_100_C": {"easiest direction": {"r²SCAN": -21.0, "PBEsol": -20.2, "RPBE": -17.8, "spread": 3.2}, "perfect crystal": {"r²SCAN": -47.2, "PBEsol": -44.8, "RPBE": -41.0, "spread": 6.2}}, "at_400_C": {"easiest direction": {"r²SCAN": -5.6, "PBEsol": -5.2, "RPBE": -3.8, "spread": 1.8}, "perfect crystal": {"r²SCAN": -20.2, "PBEsol": -18.8, "RPBE": -16.7, "spread": 3.5}}}}, "structures": {"of": "Al as an interstitial, or on a site beside an interstitial Mo atom, at the boundary, relaxed in r²SCAN", "cell_A": [[9.4523, 0.0, 0.0], [4.7262, 9.186, 0.0], [0.0, 0.0, 26.3686]], "boundary_at_z_A": 13.18, "symbols": "Mo Mo Mo Mo Mo Mo Mo Mo Mo Mo Mo Mo Mo Mo Mo Mo Mo Mo Mo Mo Mo Mo Mo Mo Mo Mo Mo Mo Mo Mo Mo Mo Mo Mo Mo Mo Mo Mo Mo Mo Mo Mo Mo Mo Mo Mo Mo Mo Mo Mo Mo Mo Mo Mo Mo Mo Mo Mo Mo Mo Mo Mo Mo Mo Mo Mo Mo Mo Mo Mo Mo Mo Mo Mo Mo Mo Mo Mo Mo Mo Mo Mo Mo Mo Mo Mo Mo Mo Mo Mo Mo Mo Mo Mo Mo Mo Mo Mo Mo Mo Mo Mo Mo Mo Mo Mo Mo Mo Mo Mo Mo Mo Mo Mo Mo Mo Mo Mo Mo Mo Mo Mo Mo Mo Mo Mo Mo Mo Mo Mo Mo Mo Mo Mo Mo Mo Mo Mo Mo Mo Mo Mo Mo Mo Al", "lowest_form_A": [[0.13, 4.9, 0.52], [1.66, 7.1, 0.65], [2.12, 0.15, 1.61], [0.5, 2.29, 1.95], [-0.29, 6.89, 24.42], [1.33, 4.75, 24.76], [2.45, 2.51, 25.72], [0.92, 0.31, 25.84], [3.28, 4.9, 0.52], [4.81, 7.1, 0.65], [5.27, 0.15, 1.61], [3.65, 2.29, 1.95], [2.86, 6.89, 24.42], [4.48, 4.75, 24.76], [5.6, 2.51, 25.72], [4.07, 0.31, 25.84], [6.44, 4.9, 0.52], [7.96, 7.1, 0.65], [8.42, 0.15, 1.61], [6.8, 2.29, 1.95], [6.01, 6.89, 24.42], [7.63, 4.75, 24.76], [8.75, 2.51, 25.72], [7.22, 0.31, 25.84], [1.91, 4.44, 2.57], [0.35, 6.64, 3.02], [-1.13, 8.76, 3.63], [2.02, 1.78, 4.16], [0.42, 3.92, 4.68], [2.0, 6.09, 5.21], [0.44, 8.24, 5.76], [0.44, 1.22, 6.28], [2.02, 3.39, 6.83], [0.45, 5.55, 7.36], [-1.11, 7.7, 7.91], [2.05, 0.65, 8.4], [0.44, 2.82, 8.94], [2.02, 5.05, 9.49], [0.53, 7.14, 10.11], [0.56, 0.14, 10.55], [2.14, 2.32, 10.91], [0.32, 4.44, 11.54], [-0.84, 6.66, 12.41], [0.7, 8.88, 12.66], [1.38, 4.22, 13.72], [-0.78, 2.13, 14.48], [-0.58, 8.98, 14.79], [1.02, 6.84, 15.13], [-0.4, 4.76, 15.87], [1.15, 2.55, 16.28], [2.66, 0.42, 16.83], [-0.48, 7.41, 17.39], [1.14, 5.27, 17.92], [-0.44, 3.1, 18.49], [1.13, 0.95, 19.0], [1.12, 7.96, 19.53], [-0.43, 5.82, 20.08], [1.15, 3.64, 20.61], [2.71, 1.49, 21.16], [-0.43, 8.52, 21.69], [1.18, 6.37, 22.21], [-0.38, 4.16, 22.74], [1.1, 2.05, 23.35], [1.1, 9.03, 23.8], [5.06, 4.44, 2.57], [3.5, 6.64, 3.02], [2.02, 8.76, 3.63], [5.18, 1.78, 4.15], [3.57, 3.92, 4.68], [5.15, 6.08, 5.21], [3.59, 8.24, 5.76], [3.6, 1.21, 6.28], [5.18, 3.39, 6.83], [3.6, 5.55, 7.36], [2.04, 7.7, 7.92], [5.2, 0.67, 8.45], [3.63, 2.83, 8.92], [5.17, 5.03, 9.51], [3.67, 7.15, 10.12], [3.71, 0.13, 10.56], [5.12, 2.3, 11.21], [3.49, 4.47, 11.54], [2.31, 6.65, 12.55], [3.86, 8.88, 12.67], [4.58, 4.4, 13.71], [3.33, 2.11, 13.74], [2.51, 8.99, 14.79], [4.18, 6.92, 15.16], [2.75, 4.73, 15.76], [4.31, 2.55, 16.24], [5.8, 0.4, 16.87], [2.67, 7.41, 17.38], [4.27, 5.28, 17.91], [2.7, 3.1, 18.45], [4.27, 0.94, 19.0], [4.28, 7.96, 19.54], [2.72, 5.81, 20.08], [4.29, 3.64, 20.6], [5.86, 1.48, 21.17], [2.72, 8.51, 21.7], [4.33, 6.36, 22.21], [2.76, 4.17, 22.74], [4.25, 2.05, 23.34], [4.25, 9.03, 23.8], [8.21, 4.44, 2.57], [6.65, 6.64, 3.02], [5.17, 8.76, 3.63], [8.32, 1.78, 4.16], [6.72, 3.92, 4.68], [8.3, 6.08, 5.21], [6.74, 8.23, 5.75], [6.75, 1.22, 6.29], [8.32, 3.38, 6.84], [6.75, 5.54, 7.36], [5.19, 7.7, 7.91], [8.35, 0.67, 8.45], [6.76, 2.82, 8.99], [8.32, 5.03, 9.51], [6.82, 7.14, 10.09], [6.84, 0.14, 10.59], [8.27, 2.29, 11.17], [6.62, 4.43, 11.58], [5.44, 6.68, 12.46], [7.06, 8.8, 12.64], [7.74, 4.45, 13.77], [6.06, 2.08, 13.84], [5.68, 9.04, 14.79], [7.32, 6.89, 15.17], [5.9, 4.76, 15.83], [7.35, 2.57, 16.43], [8.95, 0.39, 16.91], [5.82, 7.43, 17.39], [7.42, 5.28, 17.95], [5.83, 3.11, 18.5], [7.42, 0.93, 19.03], [7.43, 7.98, 19.53], [5.86, 5.82, 20.08], [7.44, 3.64, 20.62], [9.01, 1.49, 21.16], [5.87, 8.52, 21.69], [7.48, 6.37, 22.21], [5.92, 4.17, 22.74], [7.4, 2.05, 23.35], [7.4, 9.04, 23.8], [0.86, 1.71, 12.84]], "top_of_the_easiest_route_A": [[0.13, 4.9, 0.52], [1.66, 7.1, 0.65], [2.12, 0.15, 1.61], [0.5, 2.29, 1.95], [-0.29, 6.89, 24.42], [1.33, 4.75, 24.76], [2.45, 2.51, 25.72], [0.92, 0.31, 25.84], [3.28, 4.9, 0.52], [4.81, 7.1, 0.65], [5.27, 0.15, 1.61], [3.65, 2.29, 1.95], [2.86, 6.89, 24.42], [4.48, 4.75, 24.76], [5.6, 2.51, 25.72], [4.07, 0.31, 25.84], [6.44, 4.9, 0.52], [7.96, 7.1, 0.65], [8.42, 0.15, 1.61], [6.8, 2.29, 1.95], [6.01, 6.89, 24.42], [7.63, 4.75, 24.76], [8.75, 2.51, 25.72], [7.22, 0.31, 25.84], [1.87, 4.47, 2.56], [0.3, 6.68, 3.02], [-1.18, 8.81, 3.64], [1.96, 1.83, 4.15], [0.34, 3.99, 4.67], [1.91, 6.16, 5.2], [0.34, 8.32, 5.76], [0.34, 1.32, 6.29], [1.9, 3.48, 6.83], [0.32, 5.64, 7.34], [-1.26, 7.82, 7.9], [1.89, 0.81, 8.44], [0.29, 2.98, 8.99], [1.86, 5.13, 9.48], [0.28, 7.31, 10.01], [0.33, 0.33, 10.57], [1.8, 2.45, 11.18], [0.2, 4.64, 11.62], [-1.23, 6.8, 12.28], [0.44, 8.97, 12.61], [1.6, 4.24, 13.72], [0.04, 2.07, 13.51], [-0.61, 9.12, 14.8], [0.8, 6.73, 14.82], [-0.16, 4.44, 15.85], [1.35, 2.36, 16.23], [2.76, 0.29, 16.9], [-0.3, 7.28, 17.44], [1.31, 5.14, 17.89], [-0.29, 2.97, 18.48], [1.25, 0.84, 19.02], [1.26, 7.86, 19.53], [-0.32, 5.71, 20.09], [1.25, 3.56, 20.6], [2.8, 1.41, 21.16], [-0.35, 8.44, 21.69], [1.25, 6.31, 22.2], [-0.33, 4.11, 22.75], [1.16, 2.01, 23.35], [1.13, 9.0, 23.8], [5.02, 4.47, 2.56], [3.45, 6.68, 3.02], [1.97, 8.81, 3.64], [5.11, 1.83, 4.16], [3.5, 3.99, 4.67], [5.06, 6.16, 5.2], [3.5, 8.32, 5.76], [3.49, 1.31, 6.29], [5.05, 3.48, 6.83], [3.47, 5.65, 7.35], [1.89, 7.82, 7.88], [5.03, 0.82, 8.44], [3.44, 2.97, 8.99], [5.01, 5.13, 9.49], [3.47, 7.32, 10.01], [3.47, 0.32, 10.59], [4.95, 2.46, 11.17], [3.35, 4.64, 11.62], [1.83, 6.8, 12.04], [3.57, 9.04, 12.62], [4.72, 4.17, 13.72], [3.15, 2.07, 13.57], [2.54, 9.13, 14.85], [3.14, 6.63, 14.14], [3.0, 4.54, 15.84], [4.48, 2.39, 16.28], [5.9, 0.27, 16.92], [2.83, 7.25, 17.21], [4.47, 5.15, 17.9], [2.86, 2.98, 18.46], [4.4, 0.83, 19.02], [4.4, 7.85, 19.53], [2.83, 5.72, 20.05], [4.39, 3.56, 20.6], [5.95, 1.41, 21.17], [2.8, 8.44, 21.68], [4.39, 6.31, 22.2], [2.82, 4.12, 22.74], [4.3, 2.01, 23.35], [4.28, 9.0, 23.8], [8.18, 4.47, 2.56], [6.6, 6.68, 3.02], [5.12, 8.81, 3.64], [8.26, 1.83, 4.15], [6.65, 3.99, 4.67], [8.21, 6.16, 5.2], [6.64, 8.32, 5.76], [6.64, 1.32, 6.29], [8.2, 3.48, 6.83], [6.62, 5.65, 7.35], [5.05, 7.82, 7.9], [8.19, 0.82, 8.44], [6.59, 2.98, 8.99], [8.16, 5.14, 9.51], [6.62, 7.3, 10.04], [6.63, 0.33, 10.55], [8.1, 2.49, 11.19], [6.5, 4.66, 11.63], [5.02, 6.83, 12.12], [6.73, 8.92, 12.67], [7.89, 4.37, 13.73], [6.34, 2.05, 13.48], [5.58, 8.99, 14.84], [7.81, 6.8, 15.36], [6.22, 4.36, 15.88], [7.69, 2.35, 16.23], [9.08, 0.26, 16.96], [6.0, 7.27, 17.39], [7.62, 5.12, 17.97], [6.01, 2.96, 18.5], [7.55, 0.83, 19.01], [7.54, 7.86, 19.53], [5.98, 5.71, 20.08], [7.55, 3.54, 20.62], [9.1, 1.41, 21.17], [5.95, 8.44, 21.69], [7.54, 6.31, 22.2], [5.96, 4.11, 22.75], [7.46, 2.0, 23.35], [7.43, 9.0, 23.8], [5.47, 6.44, 14.76]]}, "notes_on_the_results": {"doubts": ["For Al as an interstitial, or on a site beside an interstitial Mo atom, at the boundary: its highest hop along [3-50] moves 4 atoms at once, by 7.5 Å in all, in a cell only 9.5 Å wide, so its barrier may depend on that width."]}, "run_times": ["search for forms and paths on the learned potential PET-MAD, 31 runs (127 to 145 atoms): 3 to 2,615 s each on 8 vCPUs (AMD EPYC, Intel Xeon).", "search for forms and paths on the learned potential PET-MAD, 2 runs (143 to 145 atoms): 2,527 to 4,177 s each on 16 vCPUs (AMD EPYC).", "force constants on the learned potential PET-MAD, from which DFT's optimiser starts, 30 runs (143 to 145 atoms): 39 to 272 s each on 8 vCPUs (AMD EPYC, Intel Xeon).", "r²SCAN relaxations of forms, paths and saddles in the DFT code, 39 runs (143 to 145 atoms): 12 to 300 s each on one H100.", "r²SCAN single point, with a search for lower electronic states, in the DFT code, 35 runs (127 to 145 atoms): 33 to 69 s each on one H100.", "PBEsol stresses of the perfect crystal, for its lattice, in the DFT code (1 atoms): 5 s on 16 vCPUs (AMD EPYC).", "PBEsol single point, with a search for lower electronic states, in the DFT code, 15 runs (127 to 145 atoms): 21 to 31 s each on one H100.", "RPBE stresses of the perfect crystal, for its lattice, in the DFT code (1 atoms): 4 s on 16 vCPUs (AMD EPYC).", "RPBE single point, with a search for lower electronic states, in the DFT code, 15 runs (127 to 145 atoms): 17 to 29 s each on one H100.", "r²SCAN single point, with a search for lower electronic states, in the DFT code (144 atoms): 51 s on one H200.", "PBEsol single point, with a search for lower electronic states, in the DFT code (144 atoms): 20 s on one H200.", "RPBE single point, with a search for lower electronic states, in the DFT code (144 atoms): 23 s on one H200.", "r²SCAN relaxations of forms, paths and saddles in the DFT code, 17 runs (127 to 128 atoms): 147 to 1,316 s each on 8 vCPUs (AMD EPYC, AMD EPYC 9755, Intel Xeon).", "r²SCAN single point, with a search for lower electronic states, in the DFT code (128 atoms): 265 s on 16 vCPUs (AMD EPYC).", "PBEsol single point, with a search for lower electronic states, in the DFT code (128 atoms): 143 s on 16 vCPUs (AMD EPYC).", "RPBE single point, with a search for lower electronic states, in the DFT code (128 atoms): 108 s on 16 vCPUs (AMD EPYC)."]}